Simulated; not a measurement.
{"reaction": "CoCl2 + N2O → CoOCl2 + N2", "what": "Oxidation in the gas: N2O gives its O to the metal.", "about": "One reaction of two uncharged molecules in the gas. The first is a precursor for atomic layer or chemical vapour deposition, a fragment of one or the product of its earlier exchanges, and the other a co-reactant, etchant, by-product or radical that it may meet. Such reactions run where doses overlap, and are only analogues of those on a surface. The reaction was listed by rule, so the same pair may react faster in another way, and its molecules may never have been made. Each is taken as a monomer, though some, such as BH3 and many of Al's, dimerise. Formulas show which atoms are joined, and no multiple bonds.", "method": {"program": "PySCF 2.15.1, in Gaussian basis sets with density fitting. Elements beyond Kr have scalar-relativistic core potentials, and lighter ones no relativity.", "search": "The learned potential OrbMol-v2 searched each molecule's shapes, conformers and spins. It sought the path from random guesses with the bonds half made, and by drawing the free molecules together, and followed each saddle down on both sides. Isomers of one complex are taken to interconvert freely.", "structures": "The lowest few forms of each molecule and the lowest path's saddles were relaxed in ωB97X-D3(BJ), in def2-TZVP with def2-SVP on C and H. So were that path's intermediates, and the reactants' complex and the deepest one where the potential binds them by over 34 kJ/mol, in one whole spin. That functional also gave the harmonic vibrations (by finite differences), the dipoles, the Mayer bond orders and the Hirshfeld charges, whose free atoms are spherical, spin-restricted Hartree–Fock ones.", "energies": "Single points on those structures in def2-TZVPD, with no counterpoise correction. ωB97M-V is the main method, and each molecule has the spin that is lowest in it. Open shells are unrestricted, and so is a singlet saddle, pair's complex or molecule with a partly filled d shell, where ωB97X-D3(BJ) finds that lower. Those states were tested for stability only in that functional, from which the others start. The d⁰ molecules of Cr, Ru and Os were tested too, unless a doubt says otherwise, but are taken as open shells only where all four functionals prefer that by 8 kJ/mol or more, since exact exchange favours it. Other singlet molecules are restricted and untested. r²SCAN has no exact exchange, and usually puts barriers too low. Spin–orbit coupling is left out, but for the levels of free O, OH and halogen atoms, which are from separate first-order PBE0 runs in our DFT code.", "CCSD(T)": "On restricted Hartree–Fock orbitals with a frozen core, in def2-TZVPP, plus MP2's change on going to def2-QZVPP. It isn't extrapolated to a complete basis. Transition metals' outer s and p shells, and the d shells of Ga to Br and In to I, are correlated in these valence bases with no counterpoise correction, which overbinds their saddles and complexes (by up to 26 kJ/mol, or 39%, in a few tests in MP2).", "thermal_terms": "Ideal gases at 1 bar, of rigid rotors with unscaled harmonic vibrations, each in one conformer. The entropy of modes under about 100 cm⁻¹ is damped by Grimme's formula. All the methods share these terms.", "rates": "Transition-state theory from the free reactants over each saddle, with Eckart's tunnelling. That is in series with their meeting, as hard spheres 5 Å across, and with the products' parting, by detailed balance with such a meeting (or for a single product, with its falling apart at kT/h). They're forward rates, in the limit of high pressure, with any complex in a steady state. An error of 10 kJ/mol changes one eightfold at 300 °C. The shared entropies' error can be tenfold too, and isn't in the spread."}, "known_errors": ["Against measurements on small molecules, ωB97M-V missed three of our five marks. Its reaction enthalpies are off by 7 kJ/mol on average (8%) in 27 cases with no transition metal, which passed, and by 20 (24%) in 14 with one, which missed. Its 16 rates of abstraction are off threefold on average, which passed. Its 12 other rates are off twentyfold, and their changes between like cases by 106%, which missed. The worst are its only two of transition metals: Ti(NMe2)4 with NH3 is ten million times too slow, for no known reason, and Fe(CO)4 with H2, which changes spin, 20,000 times too fast. Its 20 activation energies are off by 7 kJ/mol (42%), which missed. In that order CCSD(T), which lacks that Ti case, is off by 6%, 16%, elevenfold, eightfold and 21%. Four more cases have no calculated rate. Nearly all the rates are of silanes and germanes, and none is of Mo, W, Ru, Rh or Ir, nor of an exchange between centres, a silylation, an addition to an oxo or a transfer of O.", "In 47 random cases with a rate, most of them small, a separate search from other random starts gave one over ten times higher in 1 (2%), by 300,000 times, and over ten times lower in 2.", "DFT refines only the potential's lowest saddle for a stage, unless that fails. "], "molecules": {"CoCl2": {"spin": "quartet", "charges_e": ["Co +0.44"], "dipole_D": 0.0, "symmetry_number": 2}, "N2O": {"spin": "singlet", "reacting_bonds": ["N–O 1.18 Å, order 1.74"], "charges_e": ["N +0.22"], "dipole_D": 0.16, "symmetry_number": 1}, "CoOCl2": {"spin": "quartet", "other_spins_over_it_kJ_mol": {"sextet": {"ωB97M-V": 21.6, "PW6B95-D3(BJ)": 23.9, "PBE0-D3(BJ)": 21.6, "r²SCAN-D4": 51.9}}, "reacting_bonds": ["Co–O 1.56 Å, order 1.85"], "charges_e": ["Co +0.41"], "dipole_D": 0.39, "symmetry_number": 2}, "N2": {"spin": "singlet", "dipole_D": 0.0, "symmetry_number": 2}}, "reaction_enthalpy_at_298_K_kJ_mol": {"ωB97M-V": 50.7, "PW6B95-D3(BJ)": 44.4, "PBE0-D3(BJ)": 52.2, "r²SCAN-D4": -48.2, "CCSD(T)": -34.3, "range": "100.4 kJ/mol, 218% of their mean size", "signs": "differ"}, "of_which_zero_point_kJ_mol": -7.7, "reaction_entropy_at_298_K_J_mol_K": 18.3, "ωB97M-V_reaction_free_energy_at_1_bar_kJ_mol": {"100 °C": 43.6, "200 °C": 41.3, "300 °C": 38.9, "400 °C": 36.4}, "paths": [{"whole_spin": "quartet", "tries": 560, "path": "The lowest found. A lower one may exist.", "stages": [{"saddle_between": "the reactants' complex and the products' complex, by descents in DFT", "imaginary_mode_cm-1": "1048i", "enthalpy_over_the_free_reactants_at_298_K_kJ_mol": {"ωB97M-V": 148.9, "PW6B95-D3(BJ)": 148.3, "PBE0-D3(BJ)": 150.0, "r²SCAN-D4": 82.6, "CCSD(T)": 126.1, "range": "67.4 kJ/mol, 51% of their mean size", "signs": "agree"}, "of_which_zero_point_kJ_mol": -7.9, "entropy_at_298_K_J_mol_K": -106.7, "parting": ["N–O 1.63 Å, order 0.49"], "forming": ["Co–O 1.77 Å, order 0.96"], "charge_on_the_first_reactants_atoms_e": -0.05, "spin_on_them": 3.22, "structure_Å": "Co 0.00 0.00 0.00; Cl -0.39 -0.79 1.91; Cl 1.72 0.61 -1.11; N -1.23 1.30 -3.58; N -0.91 0.93 -2.60; O -1.31 0.31 -1.14"}], "lowest_complexes_found": [{"what": "the reactants' complex", "enthalpy_over_the_free_reactants_at_298_K_kJ_mol": {"ωB97M-V": -27.5, "PW6B95-D3(BJ)": -24.6, "PBE0-D3(BJ)": -24.5, "r²SCAN-D4": -19.0, "range": "8.5 kJ/mol, 36% of their mean size", "signs": "agree"}, "entropy_at_298_K_J_mol_K": -110.6, "parting": ["N–O 1.20 Å, order 1.46"], "forming": ["Co–O 2.30 Å, order 0.17"], "charge_on_the_first_reactants_atoms_e": -0.15, "spin_on_them": 2.96}]}], "rates": {"°C": [100, 200, 300, 400], "log10_rate_constant_cm3_per_molecule_and_s": {"ωB97M-V": [-32.5, -28.1, -25.2, -23.1], "PW6B95-D3(BJ)": [-32.5, -28.0, -25.1, -23.0], "PBE0-D3(BJ)": [-32.7, -28.2, -25.3, -23.1], "r²SCAN-D4": [-23.2, -20.8, -19.1, -17.9], "CCSD(T)": [-29.3, -25.6, -23.1, -21.3], "range": [9.5, 7.4, 6.2, 5.2]}, "ωB97M-V_log10_chance_per_collision": [-23.1, -18.7, -15.8, -13.8], "ωB97M-V_limited_at_300_°C_by": "a saddle", "ωB97M-V_tunnelling_factor_at_the_highest_saddle": [2.2, 1.6, 1.4, 1.3]}, "doubts": ["N2O's saddles are easily missed. In 49 such reactions of carbonyls, half as many tries again raised three rates (6%) by two to six powers of ten, so a far faster path may exist.", "Some of these results are doubtful; see the notes after them."], "notes_on_the_results": {"doubts": ["CCSD(T) is unsure for CoOCl2, whose T1 diagnostic is 0.084.", "CCSD(T) is unsure for the quartet saddle, whose T1 diagnostic is 0.050."]}, "run_times": ["search over shapes, conformers and spins, with the learned potential OrbMol-v2, 4 runs (2 to 4 atoms): 10 to 21 s each on 4 vCPUs (AMD EPYC, Intel Xeon).", "ωB97X-D3(BJ) relaxations and vibrations, and single points in four functionals, in PySCF, 2 runs (3 to 4 atoms): 1,022 to 1,630 s each on 16 vCPUs (AMD EPYC).", "ωB97X-D3(BJ) relaxations and vibrations, and single points in four functionals, in PySCF, 2 runs (2 to 3 atoms): 9 to 39 s each on 4 vCPUs (AMD EPYC).", "search for a reaction's path, with the learned potential OrbMol-v2, 3 runs (6 atoms): 176 to 312 s each on 16 vCPUs (AMD EPYC, Intel Xeon).", "ωB97X-D3(BJ) saddle search and vibrations, and single points in four functionals, in PySCF (6 atoms): 2,712 s on 8 vCPUs (AMD EPYC).", "ωB97X-D3(BJ) relaxation of a complex, its vibrations, and single points in four functionals, in PySCF (6 atoms): 1,542 s on 8 vCPUs (Intel Xeon).", "CCSD(T) in a triple-zeta basis, and MP2 in that and a quadruple-zeta one, in PySCF (6 atoms): 2,508 s on 16 vCPUs (AMD EPYC).", "CCSD(T) in a triple-zeta basis, and MP2 in that and a quadruple-zeta one, in PySCF, 2 runs (3 to 4 atoms): 379 to 757 s each on 8 vCPUs (AMD EPYC).", "CCSD(T) in a triple-zeta basis, and MP2 in that and a quadruple-zeta one, in PySCF, 2 runs (2 to 3 atoms): 11 to 19 s each on 4 vCPUs (AMD EPYC)."]}